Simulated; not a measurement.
{"film": "amorphous In–Ga–Zn oxide (In:Ga:Zn = 3:2:1)", "defect": "one added O", "series": "Added O atoms in amorphous In–Ga–Zn oxide (In:Ga:Zn = 3:2:1), from site to site", "method": "Plane-wave PAW DFT in our DFT code, at the one k-point (¼, ¼, ¼) and at the film's own fixed lattice. r²SCAN found the structures, with the middle of a smooth cutoff at 330 eV in the searches and then at 540 eV. HSE06, DD-PBE0 and HISS are single points at those structures, at 510 eV. DD-PBE0 has 1/ε∞ = 0.267 of exact exchange, by the film's calculated ε∞, and HISS is a double range-separated hybrid. An even number of electrons was relaxed without spin, and then tested for a lower magnetic state in r²SCAN, but in the hybrids only at a peroxide's saddles with a narrow gap. \"HSE06, relaxed\" is no single point, but has each structure converged again in HSE06. At each charge DFT relaxed starting structures about the site. Where a first round of those gave a form of the wanted sort, with an even number of electrons, a learned potential proposed more. The lowest form of that sort was taken, which needn't be the lowest in the cell. Where hops were searched, it then settled, step by step, into any lower minimum that it reaches with its charge kept, either over less than 0.2 eV or, if that minimum is no hop away, by a way no higher than its lowest hop. The film wasn't annealed about it. At −2 the added O is an oxide ion like the rest, and is taken to be the one that is left over when all O are matched to the perfect film's sites by the least movement. At 0 two O are bonded, as a peroxide. The first starts lay within about 3.5 Å of the chosen O, and were followed wherever they relaxed to. The charge −1, which has one hole within 4.2 Å of the added O, was searched from their forms. A single hole counts as trapped if two atoms have at least 0.45 of its spin in r²SCAN, by Hirshfeld's moments. r²SCAN tends to spread a hole, and to distort the film too little about it. It may find none where a hybrid would, and the hybrids' single points may bind one too weakly. That, or a missed form, would make the correlation energy U too low. So a hole was also relaxed in HSE06 directly, with the metals pushed back from one O near the defect, and the spin set there. It began from r²SCAN's lowest minimum, or from the form with no hole, and r²SCAN's starts may include its result. In \"HSE06, relaxed\", levels and comparisons between sites take the lower of the two forms, unless that hole went over 4.2 Å away. Where it's over 0.1 eV the lower, those comparisons leave out the other methods' values that involve this charge, as a film's means always do. They leave out those values in every method where HSE06's hole didn't stay at the defect, and r²SCAN's lies over 0.2 eV above one that spread or went elsewhere. A hop moves the defect by over 1.5 Å, or changes which anions are bonded to each other. It keeps its charge all the way, and in r²SCAN has a barrier back of at least 0.15 eV. Ways on which the charge leaves for a band weren't aimed at, and don't count. An oxide ion often moves by pushing on the next, so any O within 3 Å of it may make that move. But where the spare's own place moves no more than 1.5 Å, it's called a rearrangement, and isn't ranked among the ion's hops. A peroxide's paths were searched without spin, so a lower one on which its two holes part would be missed. A hop's barrier is r²SCAN's highest saddle over the start, with no zero-point energy or correction for images. Where it has several, those within 0.1 eV of that one were tested too, and some lower ones, as where its prefactor is large. So was every saddle at which a peroxide's bond is over 1.6 Å long, or shared with a third O, as the hybrids raise those. Its rate adds the waiting time over any of them that lengthens the wait by a quarter or more in some method. An untested one may still be the slowest. A rate is along that one way, and counts no time in any minimum but the start. A hop's end may fall further. A single hop may be undone, so these aren't the activation energies of diffusion. Climbing-image nudged elastic bands (NEBs) ran towards the likeliest neighbouring minima. A saddle was sought at each hump, and any that converged was relaxed down both sides, until saddles, or NEBs with no hump, joined the two ends, or a few rounds had run. The lowest hops found are given, with each sort of end in turn. Rates are from harmonic transition-state theory with quantum modes and no thermal expansion, times Skodje and Truhlar's tunnelling factor for a parabolic barrier. A prefactor is one saddle's rate divided by exp(−barrier/kT), so it includes the zero-point energy, which the barrier leaves out. Every method's rate has r²SCAN's prefactor, in which any other mode within 15 cm⁻¹ of zero counts as 15. The modes are the whole cell's, at the lower cutoff. Structures and charges are r²SCAN's. A way that was still unjoined after a few rounds of NEBs was dropped, unless those put it under every joined hop, in which case more were run. In, Ga and Zn count as bonded to O, F or N within 2.65, 2.35 and 2.5 Å, and to Cl within 0.35 more. Two anions are bonded within 2.1 Å, or 2.3 with Cl. A metal's count of O leaves out an added O₂. Its bond to O is broken or made if it passes that length by 0.15 Å on both sides.", "film's_making": "The film is modelled by 8 cubic, periodic and stoichiometric cells of 174 atoms, with no surface and no hydrogen of their own. A learned potential cooled each from a melt, at 10 K/ps from 1,900 to 700 K, at no pressure. r²SCAN relaxed the cells to zero pressure, though a cube keeps a shear stress of about 1 GPa, and aged them: it put a vacancy (neutral, and +2) or a proton at each O, or a hydride beside each metal atom, relaxed, undid that and relaxed again, and kept any form that was over 0.04 eV lower with no O–O or metal–metal bond. A wider search can still find lower ones. A sputtered or ALD film isn't made so, and its structure may differ.", "known_errors": "At 14 sites of seven such defects in two compositions, r²SCAN's search was repeated with about twice the starts and paths. Two, of F and Cl in an O's place, found lower starts and hadn't ended. Of the others' 14 lowest barriers, eight stayed within 0.05 eV, and six fell, by 3 to 23%, so a lower hop is often missed. Converged again in cells four times as large, in r²SCAN at the lower cutoff, 13 barriers moved by 0.06 eV (root mean square; 4% of their mean), and one of them by about 20%. Another, which moves 26 atoms, didn't converge there. At the same structures, 94 r²SCAN barriers, none of them O₂'s, differed in VASP by 0.05 eV (root mean square; 4% of their mean), and the oxide ion's by 9%. Against the RPA at the same structures, 131 barriers of F, Cl, N₂ and the oxide ion differed by 8% in r²SCAN, 4% in HSE06, 5% in DD-PBE0 and 14% in HISS (root mean squares, over their mean of 1.3 eV). But 31 of a peroxide were on average 5% under the RPA's in r²SCAN, and 28% over it in HSE06, 33% in DD-PBE0 and 55% in HISS. These defects' prefactors weren't tested, and nor was the harmonic approximation.", "lab_check": "We know of no measured barrier or rate that is surely this defect's, so these values are unchecked.", "cell": {"atoms": "In36 Ga24 Zn12 O102", "side_Å": 12.98, "film's_density_g/cm³": 6.15}, "site": "cell 5, site 109, an O that was chosen at random, apart from its cell's others", "charges": [{"charge": "−2", "start": {"it_is": "an oxide ion", "its_anions": [{"atom": "O", "its_metals_(and_how_many_O_each_has)": "Ga at 1.89 Å (4 O), Ga at 1.97 Å (6 O), In at 2.12 Å (5 O)", "Bader_charge_e": -1.31}]}, "other_charges'_lowest_forms,_with_electrons_at_the_conduction_edge": {"0": {"away_Å": 5.0, "over_this_start,_with_that_move_but_no_barrier_eV": {"r²SCAN": 1.51, "HSE06": 1.75, "DD-PBE0": 2.48, "HISS": 2.55, "HSE06, relaxed": 1.82}}, "−1": {"away_Å": 0.2, "over_this_start,_with_that_move_but_no_barrier_eV": {"r²SCAN": 0.99, "HSE06": 1.39, "DD-PBE0": 1.78, "HISS": 1.99, "HSE06, relaxed": 1.42}}}, "search": "22 relaxations at neighbouring places, 31 NEBs and 27 saddles, some of which may be the same", "hops": [{"hop": "the spare oxide ion moves on", "found_by": "the search from cell 5, site 73, which reached this same start", "the_spare's_place_moves,_whichever_O_takes_it,_by_Å": 2.34, "saddles_on_the_way": 2, "film's_change": {"furthest_move": "O by 2.34 Å", "move_over_0.5_Å": "6 O, 1 In, 1 Zn and 1 Ga", "bonds_broken": "4 In–O, 3 Ga–O and 1 Zn–O", "bonds_made": "4 In–O, 3 Ga–O and 2 Zn–O"}, "saddle": {"its_unstable_mode_moves_most": "O", "moving_O's_metals": "In at 2.09 Å (5 O), In at 2.12 Å (7 O), Ga at 2.24 Å (6 O), Ga at 2.31 Å (5 O)", "atoms_within_3.5_Å_of_the_moving_O_xyz": "O 0.00 0.00 0.00; In 0.14 -1.22 -1.69; In 1.09 -0.96 1.54; Ga -1.61 0.25 1.53; Ga 1.87 1.14 -0.74; O 0.27 1.06 2.39; O -1.86 1.90 0.39; O 0.32 -2.69 -0.17; O -0.86 0.90 -2.53; O 2.66 0.45 0.86; O 1.87 0.01 -2.23; O -0.98 -1.37 2.39; O 0.88 2.71 -0.82; Ga -2.10 1.67 -1.46; In 0.00 2.86 1.23", "imaginary_wavenumber_cm⁻¹": 129}, "end": {"it_is": "an oxide ion", "its_anions": [{"atom": "O", "its_metals_(and_how_many_O_each_has)": "Ga at 1.95 Å (5 O), In at 2.06 Å (5 O), In at 2.08 Å (6 O)", "Bader_charge_e": -1.27}]}, "end_over_the_start_eV": {"r²SCAN": 0.53, "HSE06": 0.48, "DD-PBE0": 0.48, "HISS": 0.49, "HSE06, relaxed": 0.48}, "barrier_eV": {"r²SCAN": 0.73, "HSE06": 0.75, "DD-PBE0": 0.76, "HISS": 0.88, "HSE06, relaxed": 0.74}, "barrier's_range_across_methods": {"eV": 0.15, "percent_of_their_mean": 20}, "zero-point_change_eV": -0.04, "other_saddles_that_slow_it": [{"over_r²SCAN's_highest_eV": {"r²SCAN": 0.0, "HSE06": -0.01, "DD-PBE0": -0.02, "HISS": -0.06}, "imaginary_wavenumber_cm⁻¹": 144, "zero-point_change_eV": -0.05, "prefactor_THz": {"100 °C": 49.0, "250 °C": 42.0, "400 °C": 39.0}}], "rates": {"100 °C": {"prefactor_THz": 36.0, "log10_of_the_rate_per_second": {"r²SCAN": 3.5, "HSE06": 3.3, "DD-PBE0": 3.2, "HISS": 1.6, "HSE06, relaxed": 3.3}, "range_in_decades": 1.9}, "250 °C": {"prefactor_THz": 30.0, "log10_of_the_rate_per_second": {"r²SCAN": 6.2, "HSE06": 6.1, "DD-PBE0": 6.0, "HISS": 4.9, "HSE06, relaxed": 6.1}, "range_in_decades": 1.3}, "400 °C": {"prefactor_THz": 28.0, "log10_of_the_rate_per_second": {"r²SCAN": 7.8, "HSE06": 7.7, "DD-PBE0": 7.6, "HISS": 6.7, "HSE06, relaxed": 7.7}, "range_in_decades": 1.0}}, "notes": ["Its rates count the other saddle given too, while the barrier and the prefactor beside them are those of r²SCAN's highest alone. A height over it is from single points at both saddles, as the search left them, with spin tested only at a narrow gap. Relaxed HSE06 takes HSE06's."]}, {"hop": "the spare oxide ion moves on", "the_spare's_place_moves,_whichever_O_takes_it,_by_Å": 2.55, "saddles_on_the_way": 1, "film's_change": {"furthest_move": "O by 2.55 Å", "move_over_0.5_Å": "4 O", "bonds_broken": "1 In–O and 2 Ga–O", "bonds_made": "3 In–O, 3 Ga–O and 1 Zn–O"}, "saddle": {"its_unstable_mode_moves_most": "O", "moving_O's_metals": "In at 2.14 Å (5 O), In at 2.16 Å (7 O), Ga at 2.17 Å (6 O), Ga at 2.26 Å (5 O)", "atoms_within_3.5_Å_of_the_moving_O_xyz": "O 0.00 0.00 0.00; In 0.06 -1.29 -1.71; In 1.11 -1.18 1.43; Ga -1.55 0.05 1.52; Ga 1.89 0.98 -0.76; O 0.27 0.87 2.43; O -1.88 1.78 0.37; O 0.35 -2.61 -0.13; O -0.86 0.68 -2.55; O 2.68 0.26 0.82; O 0.93 2.58 -0.88; In 0.03 2.63 1.19; O 1.88 -0.19 -2.23; Ga -2.08 1.50 -1.48; O -0.93 -1.58 2.37; O -3.25 -0.74 1.01", "imaginary_wavenumber_cm⁻¹": 127}, "end": {"it_is": "an oxide ion", "its_anions": [{"atom": "O", "its_metals_(and_how_many_O_each_has)": "Ga at 1.86 Å (5 O), In at 2.11 Å (6 O), In at 2.18 Å (5 O), In at 2.49 Å (7 O)", "Bader_charge_e": -1.3}]}, "end_over_the_start_eV": {"r²SCAN": 0.44, "HSE06": 0.51, "DD-PBE0": 0.51, "HISS": 0.59, "HSE06, relaxed": 0.52}, "barrier_eV": {"r²SCAN": 0.79, "HSE06": 0.86, "DD-PBE0": 0.87, "HISS": 1.05, "HSE06, relaxed": 0.86}, "barrier's_range_across_methods": {"eV": 0.26, "percent_of_their_mean": 29}, "zero-point_change_eV": -0.06, "rates": {"100 °C": {"prefactor_THz": 28.0, "log10_of_the_rate_per_second": {"r²SCAN": 2.7, "HSE06": 1.9, "DD-PBE0": 1.7, "HISS": -0.7, "HSE06, relaxed": 1.8}, "range_in_decades": 3.5}, "250 °C": {"prefactor_THz": 21.0, "log10_of_the_rate_per_second": {"r²SCAN": 5.7, "HSE06": 5.1, "DD-PBE0": 4.9, "HISS": 3.2, "HSE06, relaxed": 5.0}, "range_in_decades": 2.5}, "400 °C": {"prefactor_THz": 19.0, "log10_of_the_rate_per_second": {"r²SCAN": 7.3, "HSE06": 6.9, "DD-PBE0": 6.7, "HISS": 5.4, "HSE06, relaxed": 6.8}, "range_in_decades": 1.9}}}, {"hop": "the spare oxide ion moves on", "the_spare's_place_moves,_whichever_O_takes_it,_by_Å": 4.7, "saddles_on_the_way": 2, "film's_change": {"furthest_move": "O by 2.05 Å", "move_over_0.5_Å": "10 O and 2 In", "bonds_broken": "5 In–O, 2 Ga–O and 3 Zn–O", "bonds_made": "6 In–O, 2 Ga–O and 3 Zn–O"}, "saddle": {"its_unstable_mode_moves_most": "O", "moving_O's_metals": "Ga at 1.82 Å (4 O), Ga at 1.84 Å (4 O)", "atoms_within_3.5_Å_of_the_moving_O_xyz": "O 0.00 0.00 0.00; Ga -0.61 -0.65 1.59; Ga -0.78 0.83 -1.45; In 1.26 -1.58 -1.84; O 0.40 0.16 -2.71; O 1.34 -2.49 -0.03; O 1.74 0.41 2.24; O -0.46 2.61 -1.14; In 1.39 2.23 1.26; O -2.36 -1.24 1.31; O -1.13 0.79 2.64; O -2.49 0.39 -1.97; O 0.28 -2.00 2.48; O 2.34 2.10 -0.64; In 2.40 -1.50 1.52", "imaginary_wavenumber_cm⁻¹": 92}, "end": {"it_is": "an oxide ion", "its_anions": [{"atom": "O", "its_metals_(and_how_many_O_each_has)": "In at 2.13 Å (6 O), In at 2.14 Å (7 O), In at 2.26 Å (5 O), Zn at 2.29 Å (6 O)", "Bader_charge_e": -1.26}]}, "end_over_the_start_eV": {"r²SCAN": 0.9, "HSE06": 0.81, "DD-PBE0": 0.79, "HISS": 0.67, "HSE06, relaxed": 0.8}, "barrier_eV": {"r²SCAN": 1.17, "HSE06": 1.09, "DD-PBE0": 1.07, "HISS": 1.01, "HSE06, relaxed": 1.07}, "barrier's_range_across_methods": {"eV": 0.16, "percent_of_their_mean": 15}, "zero-point_change_eV": 0.03, "rates": {"100 °C": {"prefactor_THz": 2.0, "log10_of_the_rate_per_second": {"r²SCAN": -3.5, "HSE06": -2.4, "DD-PBE0": -2.2, "HISS": -1.3, "HSE06, relaxed": -2.2}, "range_in_decades": 2.2}, "250 °C": {"prefactor_THz": 2.4, "log10_of_the_rate_per_second": {"r²SCAN": 1.1, "HSE06": 1.9, "DD-PBE0": 2.0, "HISS": 2.7, "HSE06, relaxed": 2.0}, "range_in_decades": 1.6}, "400 °C": {"prefactor_THz": 2.6, "log10_of_the_rate_per_second": {"r²SCAN": 3.7, "HSE06": 4.3, "DD-PBE0": 4.4, "HISS": 4.9, "HSE06, relaxed": 4.4}, "range_in_decades": 1.2}}}], "barriers_of_the_other_hops_that_were_found,_in_r²SCAN_at_the_lower_cutoff_eV": [1.25, 1.31, 1.79, 2.11]}, {"charge": "0", "start": {"it_is": "a peroxide ion", "bonds": ["O–O at 1.466 Å"], "its_anions": [{"atom": "O", "its_metals_(and_how_many_O_each_has)": "Ga at 1.91 Å (4 O), In at 2.16 Å (6 O)", "Bader_charge_e": -0.73}, {"atom": "O", "its_metals_(and_how_many_O_each_has)": "Zn at 1.98 Å (6 O), Ga at 2.01 Å (5 O)", "Bader_charge_e": -0.69}]}, "other_charges'_lowest_forms,_with_electrons_at_the_conduction_edge": {"−1": {"away_Å": 4.7, "over_this_start,_with_that_move_but_no_barrier_eV": {"r²SCAN": -0.52, "HSE06": -0.36, "DD-PBE0": -0.7, "HISS": -0.56, "HSE06, relaxed": -0.4}}, "−2": {"away_Å": 5.0, "over_this_start,_with_that_move_but_no_barrier_eV": {"r²SCAN": -1.51, "HSE06": -1.75, "DD-PBE0": -2.48, "HISS": -2.55, "HSE06, relaxed": -1.82}}}, "search": "36 relaxations at neighbouring places, 10 NEBs and 10 saddles, some of which may be the same", "hops": [{"hop": "the O–O bond passes to another pair of O", "saddles_on_the_way": 2, "film's_change": {"furthest_move": "O by 2.06 Å", "move_over_0.5_Å": "2 O", "bonds_broken": "1 Ga–O", "bonds_made": "1 Ga–O"}, "saddle": {"its_unstable_mode_moves_most": "O", "bonds": ["O–O at 1.897 Å", "O–O at 1.881 Å"], "its_anions": [{"atom": "O", "its_metals_(and_how_many_O_each_has)": "Ga at 1.91 Å (6 O), In at 2.15 Å (6 O), In at 2.20 Å (6 O)", "Bader_charge_e": -1.07}, {"atom": "O", "its_metals_(and_how_many_O_each_has)": "Ga at 1.90 Å (5 O), Ga at 2.09 Å (5 O), In at 2.12 Å (6 O)", "Bader_charge_e": -1.07}, {"atom": "O", "its_metals_(and_how_many_O_each_has)": "Zn at 1.95 Å (5 O), Ga at 2.12 Å (5 O)", "Bader_charge_e": -0.61}], "moving_O's_metals": "Zn at 1.95 Å (5 O), Ga at 2.12 Å (5 O)", "atoms_within_3.5_Å_of_the_moving_O_xyz": "O 0.00 0.00 0.00; O -1.40 0.69 1.05; O 1.13 -0.25 -1.50; Zn 1.31 1.39 0.39; Ga -1.46 1.35 -0.73; O -0.04 2.49 -0.97; O -1.81 0.17 -2.13; Ga -0.20 -1.10 -2.59; O 2.63 0.09 1.29; Ga 2.15 -1.69 1.30; O -1.14 -2.47 -1.65; O 0.69 -2.20 2.30; O 1.87 -2.67 -0.20; In 1.36 1.72 -2.45; In -2.73 -0.76 1.83", "imaginary_wavenumber_cm⁻¹": 355}, "end": {"it_is": "a peroxide ion", "bonds": ["O–O at 1.472 Å"], "its_anions": [{"atom": "O", "its_metals_(and_how_many_O_each_has)": "Ga at 1.96 Å (6 O), In at 2.20 Å (6 O), In at 2.31 Å (6 O)", "Bader_charge_e": -0.79}, {"atom": "O", "its_metals_(and_how_many_O_each_has)": "Zn at 1.97 Å (5 O), Ga at 2.24 Å (5 O)", "Bader_charge_e": -0.62}]}, "end_over_the_start_eV": {"r²SCAN": 0.83, "HSE06": 0.92, "DD-PBE0": 0.94, "HISS": 1.09, "HSE06, relaxed": 0.92}, "barrier_eV": {"r²SCAN": 1.38, "HSE06": 1.77, "DD-PBE0": 1.82, "HISS": 2.15, "HSE06, relaxed": 1.77}, "barrier's_range_across_methods": {"eV": 0.77, "percent_of_their_mean": 43}, "zero-point_change_eV": -0.06, "rates": {"100 °C": {"prefactor_THz": 34.0, "log10_of_the_rate_per_second": {"r²SCAN": -5.1, "HSE06": -10.4, "DD-PBE0": -11.1, "HISS": -15.5, "HSE06, relaxed": -10.4}, "range_in_decades": 10.4}, "250 °C": {"prefactor_THz": 26.0, "log10_of_the_rate_per_second": {"r²SCAN": 0.1, "HSE06": -3.6, "DD-PBE0": -4.2, "HISS": -7.3, "HSE06, relaxed": -3.6}, "range_in_decades": 7.4}, "400 °C": {"prefactor_THz": 23.0, "log10_of_the_rate_per_second": {"r²SCAN": 3.0, "HSE06": 0.1, "DD-PBE0": -0.3, "HISS": -2.8, "HSE06, relaxed": 0.1}, "range_in_decades": 5.8}}}], "barriers_of_the_other_hops_that_were_found,_in_r²SCAN_at_the_lower_cutoff_eV": [1.45, 1.54, 1.57, 1.6, 1.7, 2.2], "notes": ["In r²SCAN, HSE06, DD-PBE0, HISS and relaxed HSE06, another charge's lowest form lies under the top of every hop that was found, so it may sooner change its charge in a film that has free electrons. Doing so in place may take more."]}], "note_on_the_runs": "A run of rough relaxations has up to four, with the time of all and the steps of the longest.", "run_times": ["rough r²SCAN relaxations of a search, in our DFT code, 27 runs (175 atoms): 197 to 1,042 s each on 4 vCPUs (AMD EPYC, AMD EPYC 9755, Intel Xeon).", "rough r²SCAN bands, with their saddles and descents, in our DFT code, 75 runs (175 atoms): 161 to 4,329 s each on 4 vCPUs (AMD EPYC, AMD EPYC 9755, Intel Xeon).", "r²SCAN saddle search and single point, in our DFT code, 5 runs (175 atoms): 226 to 920 s each on 8 vCPUs (AMD EPYC, AMD EPYC 9755, Intel Xeon).", "single points in HSE06, DD-PBE0, HISS, with the search for lower states, in our DFT code, 10 runs (175 atoms): 39 to 66 s each on one H100.", "HSE06 saddle search and single point, in our DFT code, 5 runs (175 atoms): 30 to 40 s each on one H100.", "r²SCAN relaxation and single point, in our DFT code, 5 runs (175 atoms): 201 to 300 s each on 8 vCPUs (AMD EPYC, AMD EPYC 9755, Intel Xeon).", "HSE06 relaxation and single point, in our DFT code, 5 runs (175 atoms): 24 to 36 s each on one H100.", "the whole cell's rough r²SCAN force constants, by finite differences, in our DFT code, 11 runs (175 atoms): 192 to 259 s each on one H100.", "single points in r²SCAN, HSE06, DD-PBE0, HISS, with the search for lower states, in our DFT code, 6 runs (175 atoms): 41 to 53 s each on one H100."]}